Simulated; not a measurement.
{"material": "amorphous Si₅₃Al₄₇ oxide", "family": "silicate, aluminate and oxynitride glasses", "design": {"Al": 47, "Mg": 0, "Sr": 0, "La": 0, "Y": 0, "Sc": 0, "Ta": 0, "Ti": 0, "nitrogen": 0}, "nominal_atomic_percent": {"Si": 19.17, "Al": 17.0, "O": 63.83}, "method": "One small cell of this glass, which a learned potential quenched from the melt. r²SCAN in the DFT code relaxed the atoms without spin, in a cell whose volume the potential had set, and HSE06 was run on the result. A gap lies between a cell's highest filled and lowest empty levels at Γ, so tail and defect states count. The formation energy is from the elements' crystals and O₂ and N₂ molecules, with no correction. The quench is many orders of magnitude faster than any real melt's, and the glass has no hydrogen or pores, so a deposited film may be denser or lighter. This composition may crystallise or unmix when it is really melted.", "check_against_measurements": "None of these values has been checked against measurements.", "atoms_in_the_cell": {"Al": 14, "O": 53, "Si": 16}, "shows_crystalline_order": false, "formation_energy_ev_per_atom": -2.973, "r2scan_gap_ev": 5.042, "hse06_gap_ev": 6.156, "relaxation": {"converged": true, "steps": 5, "energy_change_ev": -0.081, "largest_force_left_ev_per_angstrom": 0.033}, "structure_from_the_learned_potential": {"cubic_cell_side_angstrom": 10.41, "positions_angstrom": {"Al": [[9.375, 0.23, 3.539], [5.418, 4.986, 5.89], [4.261, 9.926, 9.163], [6.625, 5.456, 0.791], [5.16, 8.175, 1.165], [9.597, 7.193, 7.513], [9.646, 4.156, 7.534], [1.647, 0.275, 0.298], [5.409, 1.929, 7.184], [7.872, 0.428, 0.344], [0.508, 2.371, 5.666], [2.798, 6.966, 5.415], [4.666, 0.707, 1.373], [7.049, 7.846, 9.85]], "O": [[9.526, 7.675, 1.807], [5.287, 10.264, 4.755], [3.043, 4.595, 1.206], [2.109, 3.102, 5.805], [4.795, 9.467, 2.359], [10.149, 1.882, 3.899], [4.019, 7.85, 4.486], [6.079, 6.16, 6.911], [1.594, 6.678, 2.16], [0.149, 5.717, 8.094], [1.061, 1.211, 9.35], [2.069, 6.314, 9.928], [6.23, 5.977, 9.501], [2.796, 10.127, 3.918], [10.036, 2.364, 7.335], [9.785, 5.642, 3.434], [5.469, 8.751, 9.855], [4.935, 0.828, 8.312], [9.715, 2.941, 1.564], [3.948, 7.031, 1.21], [6.398, 4.476, 4.611], [6.142, 2.084, 3.493], [6.632, 1.661, 6.063], [8.299, 9.076, 10.299], [2.854, 9.364, 8.333], [10.063, 3.514, 9.417], [9.317, 6.672, 5.9], [2.366, 6.99, 7.441], [0.189, 9.487, 3.95], [3.432, 0.021, 0.249], [8.042, 7.201, 8.406], [7.853, 0.182, 4.266], [7.989, 4.571, 7.811], [3.818, 2.133, 1.763], [10.353, 5.37, 0.84], [4.117, 3.843, 3.609], [9.013, 10.365, 1.772], [8.003, 4.567, 0.3], [1.073, 0.703, 5.811], [1.952, 8.694, 5.859], [6.032, 4.394, 1.98], [6.689, 7.239, 1.15], [1.174, 1.1, 1.757], [6.264, 0.728, 0.741], [2.485, 4.463, 8.017], [1.639, 3.373, 2.937], [0.239, 8.51, 7.884], [3.684, 5.421, 5.815], [0.649, 9.238, 0.345], [1.347, 6.153, 5.012], [10.08, 4.183, 5.736], [4.655, 3.474, 6.804], [8.757, 1.257, 9.52]], "Si": [[9.614, 9.017, 0.948], [1.45, 9.928, 4.829], [7.072, 5.837, 8.103], [3.088, 4.047, 6.555], [6.513, 0.946, 4.629], [9.483, 4.089, 0.456], [10.24, 5.679, 5.004], [1.767, 5.829, 8.454], [4.227, 9.348, 3.941], [10.102, 1.882, 8.933], [3.167, 3.457, 2.349], [0.006, 6.36, 2.126], [0.502, 2.334, 2.486], [5.751, 3.687, 3.375], [1.786, 8.576, 7.513], [2.658, 6.151, 1.034]]}}, "structure_relaxed_by_dft": {"cubic_cell_side_angstrom": 10.41, "positions_angstrom": {"Al": [[9.358, 0.205, 3.543], [5.433, 4.988, 5.87], [4.268, 9.935, 9.151], [6.614, 5.457, 0.808], [5.156, 8.19, 1.173], [9.6, 7.225, 7.511], [9.659, 4.154, 7.559], [1.653, 0.266, 0.3], [5.396, 1.909, 7.147], [7.878, 0.425, 0.357], [0.522, 2.359, 5.68], [2.8, 6.978, 5.417], [4.672, 0.729, 1.37], [7.039, 7.831, 9.857]], "O": [[9.52, 7.636, 1.782], [5.245, 10.323, 4.767], [3.054, 4.604, 1.223], [2.14, 3.072, 5.787], [4.79, 9.491, 2.369], [10.163, 1.843, 3.899], [4.035, 7.87, 4.494], [6.079, 6.145, 6.919], [1.599, 6.699, 2.162], [0.154, 5.739, 8.098], [1.079, 1.231, 9.366], [2.076, 6.307, 9.928], [6.261, 5.988, 9.508], [2.771, 10.132, 3.924], [10.05, 2.365, 7.354], [9.803, 5.649, 3.456], [5.47, 8.751, 9.853], [4.977, 0.837, 8.319], [9.709, 2.888, 1.554], [3.943, 7.044, 1.197], [6.395, 4.476, 4.581], [6.128, 2.088, 3.449], [6.63, 1.706, 6.032], [8.299, 9.064, 10.302], [2.86, 9.415, 8.28], [10.041, 3.519, 9.425], [9.331, 6.68, 5.906], [2.382, 7.013, 7.446], [0.171, 9.468, 3.962], [3.445, 0.009, 0.244], [8.036, 7.212, 8.394], [7.822, 0.181, 4.249], [7.995, 4.568, 7.812], [3.789, 2.13, 1.76], [10.396, 5.317, 0.892], [4.1, 3.83, 3.624], [9.019, 10.34, 1.775], [8.016, 4.582, 0.343], [1.067, 0.684, 5.842], [1.936, 8.679, 5.839], [5.956, 4.379, 1.945], [6.674, 7.241, 1.158], [1.17, 1.059, 1.772], [6.271, 0.74, 0.749], [2.465, 4.475, 7.98], [1.618, 3.367, 2.913], [0.249, 8.533, 7.883], [3.699, 5.424, 5.8], [0.643, 9.234, 0.334], [1.367, 6.131, 5.02], [10.1, 4.182, 5.756], [4.653, 3.471, 6.797], [8.77, 1.248, 9.533]], "Si": [[9.617, 9.001, 0.945], [1.433, 9.929, 4.834], [7.079, 5.835, 8.104], [3.09, 4.053, 6.533], [6.498, 0.974, 4.603], [9.483, 4.071, 0.48], [10.25, 5.682, 5.025], [1.773, 5.848, 8.447], [4.21, 9.377, 3.947], [10.116, 1.883, 8.947], [3.152, 3.454, 2.362], [0.021, 6.344, 2.141], [0.498, 2.297, 2.485], [5.722, 3.685, 3.356], [1.792, 8.595, 7.491], [2.657, 6.155, 1.042]]}}, "run_times": ["a learned potential's quench at 7 K/ps in LAMMPS, 4 melts to a run, 4 runs (398 to 401 atoms): 3,450 to 4,175 s each on 4 vCPUs (AMD EPYC).", "a learned potential's quench of 6 small cells in LAMMPS (80 atoms): 237 s on 4 vCPUs (AMD EPYC).", "r²SCAN relaxation, 6 runs (80 to 83 atoms): 13 to 24 s each on 16 vCPUs (AMD EPYC, Intel Xeon).", "r²SCAN single point, 6 runs (80 to 83 atoms): 5 to 9 s each on 16 vCPUs (AMD EPYC, Intel Xeon).", "HSE06 single point, 6 runs (80 to 83 atoms): 13 to 21 s each on 16 vCPUs (AMD EPYC, Intel Xeon)."]}